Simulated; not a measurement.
{"series": "Single impacts of Ar at 42 eV on graphite(0001), along the normal", "what_changes": "the aim", "about": "These values are gathered from the members' own records, and the series may have further members that aren't given here. A pair of members is compared in the methods that have both. The methods disagree on it if two put it in opposite orders, each by more than any stated margin, and it's otherwise too close to tell if one is within that margin. Signs are counted likewise. A percentage is null where the mean size is within the margin. Agreement between methods doesn't show that they're right.", "quantities": [{"quantity": "the share of its energy that the projectile takes away, in %", "methods_and_checks": ["Each value is from one trajectory of a neutral atom into a slab at rest, by Born–Oppenheimer dynamics in VASP in the functional that is named. In r²SCAN this method passed our check against measured scattering and trapping of noble gases on graphite, which doesn't test damage or sputtering. The periodic cells are small, which can change what leaves and the damage. Such cells were tested against much larger ones with Ar, on a learned potential. Where either cell lost an atom off its top, both lost as many in about 70%. The counts of broken bonds differed by 28% of their mean. Bonds are judged by distance."], "members": [{"member": "a point 0.1 Å from the highest C atom", "note": "Nothing else leaves within 160 fs. No bond is left broken or new. Its own record lists a doubt."}, {"member": "a point 0.1 Å from the middle of the widest gap between the top atoms", "note": "Nothing else leaves within 380 fs. No bond is left broken or new. Its own record lists a doubt."}, {"member": "point 1 of an evenly scattered sequence", "note": "Nothing else leaves within 265 fs. No bond is left broken or new. Its own record lists a doubt."}, {"member": "point 2 of an evenly scattered sequence", "note": "Nothing else leaves within 264 fs. No bond is left broken or new. Its own record lists a doubt."}]}, {"quantity": "the projectile's greatest depth beneath the host's highest atom, in Å", "methods_and_checks": ["Each value is from one trajectory of a neutral atom into a slab at rest, by Born–Oppenheimer dynamics in VASP in the functional that is named. In r²SCAN this method passed our check against measured scattering and trapping of noble gases on graphite, which doesn't test damage or sputtering."], "members": [{"member": "a point 0.1 Å from the highest C atom", "note": "Its own record lists a doubt.", "r²SCAN": -0.26}, {"member": "a point 0.1 Å from the middle of the widest gap between the top atoms", "note": "Its own record lists a doubt.", "r²SCAN": -0.43}, {"member": "point 1 of an evenly scattered sequence", "note": "Its own record lists a doubt.", "r²SCAN": -0.12}, {"member": "point 2 of an evenly scattered sequence", "note": "Its own record lists a doubt.", "r²SCAN": -0.16}]}, {"quantity": "the greatest kinetic energy of any of the slab's atoms, in eV", "methods_and_checks": ["Each value is from one trajectory of a neutral atom into a slab at rest, by Born–Oppenheimer dynamics in VASP in the functional that is named. In r²SCAN this method passed our check against measured scattering and trapping of noble gases on graphite, which doesn't test damage or sputtering."], "members": [{"member": "a point 0.1 Å from the highest C atom", "note": "Its own record lists a doubt.", "r²SCAN": 11.26}, {"member": "a point 0.1 Å from the middle of the widest gap between the top atoms", "note": "Its own record lists a doubt.", "r²SCAN": 3.32}, {"member": "point 1 of an evenly scattered sequence", "note": "Its own record lists a doubt.", "r²SCAN": 7.22}, {"member": "point 2 of an evenly scattered sequence", "note": "Its own record lists a doubt.", "r²SCAN": 11.29}]}, {"quantity": "the potential energy at the step with the greatest force on the projectile, in eV", "methods_and_checks": ["Single points in VASP on structures from one r²SCAN trajectory for each member, counted from the slab at rest and the projectile far away. All the methods share those structures, and what an impact leaves is partly chance, so their agreement doesn't make a jump between members a trend. No such energy has been checked against a measurement."], "members": [{"member": "a point 0.1 Å from the highest C atom", "note": "Its own record lists a doubt.", "r²SCAN": 20.26, "r²SCAN+rVV10": 20.06, "PBEsol": 19.07, "RPBE": 20.6}, {"member": "a point 0.1 Å from the middle of the widest gap between the top atoms", "note": "Its own record lists a doubt.", "r²SCAN": 21.24, "r²SCAN+rVV10": 21.05, "PBEsol": 19.76, "RPBE": 21.27}, {"member": "point 1 of an evenly scattered sequence", "note": "Its own record lists a doubt.", "r²SCAN": 19.84, "r²SCAN+rVV10": 19.63, "PBEsol": 18.61, "RPBE": 20.1}, {"member": "point 2 of an evenly scattered sequence", "note": "Its own record lists a doubt.", "r²SCAN": 20.24, "r²SCAN+rVV10": 20.04, "PBEsol": 19.05, "RPBE": 20.57}], "agreement": {"margin": 0.2, "all methods": {"on_each_member's_sign": {"agree": 4, "disagree": 0}, "on_each_pair's_order": {"agree": 5, "disagree": 0, "too_close_to_tell": 1}}, "r²SCAN+rVV10 against r²SCAN": {"on_each_member's_sign": {"agree": 4, "disagree": 0}, "on_each_pair's_order": {"agree": 5, "disagree": 0, "too_close_to_tell": 1}, "mean_difference": -0.2, "mean_absolute_difference_as_percent_of_the_mean_size": 1.0, "mean_absolute_difference_in_changes_between_members_as_percent_of_their_mean_size": 1.4}, "PBEsol against r²SCAN": {"on_each_member's_sign": {"agree": 4, "disagree": 0}, "on_each_pair's_order": {"agree": 5, "disagree": 0, "too_close_to_tell": 1}, "mean_difference": -1.27, "mean_absolute_difference_as_percent_of_the_mean_size": 6.2, "mean_absolute_difference_in_changes_between_members_as_percent_of_their_mean_size": 21.6}, "RPBE against r²SCAN": {"on_each_member's_sign": {"agree": 4, "disagree": 0}, "on_each_pair's_order": {"agree": 5, "disagree": 0, "too_close_to_tell": 1}, "mean_difference": 0.24, "mean_absolute_difference_as_percent_of_the_mean_size": 1.2, "mean_absolute_difference_in_changes_between_members_as_percent_of_their_mean_size": 23.7}}}]}